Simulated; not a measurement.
{"material": "P4mm PbTiO₃(210) on Fm-3m LaP(100)", "family": "junctions of semiconductors and insulators", "design": {"substrate": "LaP", "film": "PbTiO3", "fit": 1}, "method": "One abrupt interface between two stoichiometric slabs in vacuum, at 0 K, with the film strained to the substrate. Indices are on the axes of each space group's standard setting. Each crystal was relaxed beforehand in r²SCAN+rVV10 in VASP. The learned potential PET-MAD ranked its faces and endings, and with D3 chose the arrangement, and but for magnetic metals and some other magnets set the film's thinning and inner displacements and each slab's far face, which DFT holds as they are. r²SCAN+rVV10 in our DFT code (PAW, 480 eV, dipole correction) relaxed up to 6 Å on each side of the interface, and the same atoms of each slab alone, for up to three pairs of endings. The values are those of the pair with the highest work of separation less the cost of its two cuts, which is the potential's less what the bare slabs gain in DFT. Band edges are those of the unstrained bulk crystals in HSE06, plus any spin–orbit shift from r²SCAN in VASP, lined up by the atoms' potentials in each slab's middle, and followed to the interface along any field there.", "check_against_measurements": {"summary": "The valence offsets were compared with published measurements on 103 pairs, whatever face was measured, and the conduction offsets on 40, many of them derived from measured gaps. They were 0.91 and 0.93 eV off (root mean square). Half of the valence offsets were within 0.38 eV, but 19 missed by over 1 eV, and the worst by 3.9 eV. Sorted afterwards, those with a face that is said to be made neutral by a partly filled plane, or with a warning of a field, did no better than predicting no change, and those with a gap of over 6 eV were about 1.2 eV off. The work and the dipole are unchecked. About a fifth of the library was added after this comparison: most of its magnets, ordered alloys and semimetals, every crystal of over 24 atoms, and those with Pr, Nd or a noble gas.", "properties": {"valence offset": {"bar": "missed, with a mean error in a change of 0.92 eV, against a bar of 0.35 and 1.76 for predicting no change", "least_change_taken_as_resolved": "0.95 eV"}, "conduction offset": {"bar": "missed, with a mean error in a change of 0.70 eV, against a bar of 0.35 and 1.42 for predicting no change", "least_change_taken_as_resolved": "0.95 eV"}}}, "known_limit": "Our DFT code often warns that a k-mesh, which is shifted off Γ, lacks the crystal's symmetry. For 107 bulk crystals with that warning, the HSE06 gaps were within 0.1 eV of VASP's. Its effect on the slabs is untested.", "warnings": ["Nothing tests how far the two crystals would react in time, or whether this interface could be grown. Other faces, endings or oxygen contents can give very different values."], "caution": "Some of these results are doubtful; see the notes after them.", "substrate": {"formula": "LaP", "space_group": "Fm-3m", "lattice_lengths_A": [6.05, 6.05, 6.05], "face": "(100)", "cells_in_the_ending": 1, "outer_planes_before_relaxing": "LaP, LaP at 3.0 Å", "on_the_relaxed_bare_face": "each element's outermost atom lies at a depth of 0.0 Å for P and 0.0 Å for La", "hse06_gap_eV": 0.07, "r2scan_rvv10_gap_without_spin_orbit_coupling_eV": 0.05, "spin_orbit_coupling_included": true, "bare_ionisation_energy_eV": 3.97, "bare_electron_affinity_eV": 3.89}, "film": {"formula": "PbTiO3", "space_group": "P4mm", "lattice_lengths_A": [3.895, 3.895, 4.133], "face": "(210)", "cells_in_the_ending": 1, "outer_planes_before_relaxing": "TiO₂, PbO at 0.9 Å, TiO₂ at 1.7 Å, PbO at 2.6 Å", "on_the_relaxed_bare_face": "each element's outermost atom lies at a depth of 0.0 Å for O, 0.4 Å for Ti and 1.0 Å for Pb", "note": "The lattice lengths are the unstrained crystal's, and the bare levels the strained film's.", "hse06_gap_eV": 2.86, "r2scan_rvv10_gap_without_spin_orbit_coupling_eV": 2.0, "spin_orbit_coupling_included": true, "bare_ionisation_energy_eV": 5.87, "bare_electron_affinity_eV": 3.01}, "fit": "1 cell of PbTiO₃(210) on 2 of LaP(100), with [001] along [011], in 36.6 Å² and 87 atoms; the film is strained by +3.5% and −1.8% in the plane and −0.2% along its normal", "values": {"valence_offset_eV": -2.08, "conduction_offset_eV": 0.71, "work_of_separation_J_per_m2": 1.42, "shortest_distance_across_A": 2.47, "interface_dipole_eV": -0.18, "alignment": "straddling (type I), with the lower conduction edge in LaP and the higher valence edge in LaP"}, "standard_errors": {}, "definitions": {"valence_offset_eV": "The film's valence edge less the substrate's.", "conduction_offset_eV": "The film's conduction edge less the substrate's.", "work_of_separation_J_per_m2": "The energy to part the interface into two relaxed slabs, with the film still strained.", "shortest_distance_across_A": "The shortest distance between an atom of the substrate and one of the film.", "interface_dipole_eV": "How far joining raises the film's levels against the substrate's, from where a common vacuum level puts them."}, "search": ["the learned potential PET-MAD, with D3's dispersion, relaxed 32 placings of 2 pairs of endings, and has a work of separation of 1.46 J/m² for this one", "LaP ends, before relaxing and in one cell of its face, in LaP, LaP at 3.0 Å", "PbTiO₃ ends, before relaxing and in one cell of its face, in TiO₂, PbO at 0.9 Å, TiO₂ at 1.7 Å, PbO at 2.6 Å"], "other_endings": ["in the same DFT with PbTiO₃ ending in PbO, TiO₂ at 0.9 Å, PbO at 1.7 Å, TiO₂ at 2.6 Å, which ranks 0.33 J/m² behind: valence offset −1.18 eV, conduction offset +1.60 eV, dipole +0.94 eV and work of separation 1.09 J/m², with a bare ionisation energy of 6.09 eV for PbTiO₃ and O–La nearest across (its joined cell's furthest atom, of Pb, moved 1.26 Å; less sure, for a rearranged joined cell)"], "bonding": "shortest distance across 2.47 Å (O–La, the film's atom first); contacts within 1.17 times their covalent radii and 0.7 Å of both atoms' shortest: O–La 10.9 per nm² at 2.47–3.07 Å, Ti–P 2.7 per nm² at 2.55 Å", "structure": {"cell_A": [[4.278, 0.0, 0.0], [0.0, 8.556, 0.0], [0.0, 0.0, 56.0]], "symbols": "La P La P La P La P La P La P La P La P La P La P La P La P La P La P La P La P Pb O Ti O O Pb O Ti O O Pb O Ti O O Pb O Ti O O Pb O Ti O O Pb O Ti O O Pb O Ti O O Pb O Ti O O Pb O Ti O O Pb O Ti O O Pb O Ti O O", "substrate_atoms": 32, "positions_from_the_learned_potential_A": [[2.14, 2.15, 7.34], [4.28, 0.01, 7.29], [0.0, 0.01, 10.29], [2.13, 2.14, 10.25], [2.14, 2.14, 13.27], [0.0, 0.0, 13.27], [0.0, 0.0, 16.29], [2.14, 2.14, 16.29], [2.14, 2.14, 19.32], [0.0, 0.0, 19.32], [0.0, 0.0, 22.34], [2.14, 2.14, 22.34], [2.14, 2.07, 25.37], [0.0, 8.55, 25.44], [0.05, 8.44, 29.06], [2.12, 2.31, 28.44], [2.14, 6.43, 7.34], [4.28, 4.29, 7.29], [0.0, 4.29, 10.29], [2.13, 6.42, 10.25], [2.14, 6.42, 13.27], [0.0, 4.28, 13.27], [0.0, 4.28, 16.29], [2.14, 6.42, 16.29], [2.14, 6.42, 19.32], [0.0, 4.28, 19.32], [0.0, 4.28, 22.34], [2.14, 6.42, 22.34], [2.14, 6.45, 25.34], [4.27, 4.27, 25.19], [4.23, 4.2, 28.04], [2.13, 6.25, 28.33], [4.07, 2.2, 48.3], [2.25, 6.05, 48.71], [1.85, 4.8, 47.54], [0.06, 4.51, 47.64], [2.32, 0.46, 47.7], [3.72, 7.22, 47.47], [2.27, 2.96, 47.14], [1.95, 1.24, 46.08], [0.14, 1.43, 46.13], [2.26, 5.65, 45.96], [3.92, 3.93, 45.01], [2.28, 8.24, 45.07], [1.89, 6.55, 44.26], [0.14, 6.51, 44.22], [2.3, 2.28, 44.3], [3.9, 0.53, 43.4], [2.3, 4.81, 43.4], [1.91, 3.1, 42.53], [0.14, 3.1, 42.53], [2.29, 7.37, 42.53], [3.9, 5.66, 41.66], [2.3, 1.39, 41.66], [1.91, 8.23, 40.79], [0.14, 8.23, 40.79], [2.29, 3.95, 40.79], [3.9, 2.24, 39.92], [2.3, 6.52, 39.92], [1.91, 4.81, 39.06], [0.14, 4.81, 39.05], [2.29, 0.53, 39.06], [3.9, 7.37, 38.19], [2.3, 3.1, 38.18], [1.91, 1.39, 37.32], [0.14, 1.39, 37.32], [2.29, 5.66, 37.32], [3.9, 3.95, 36.45], [2.3, 8.23, 36.45], [1.91, 6.52, 35.58], [0.14, 6.52, 35.58], [2.29, 2.24, 35.58], [3.86, 0.52, 34.74], [2.28, 4.8, 34.66], [1.91, 3.09, 33.84], [0.15, 3.08, 33.74], [2.34, 7.39, 33.91], [3.96, 5.81, 33.05], [2.32, 1.37, 32.99], [1.91, 8.27, 32.06], [0.12, 8.2, 32.0], [2.28, 3.76, 31.98], [3.91, 2.37, 31.32], [2.18, 6.4, 31.55], [1.92, 5.0, 30.52], [0.12, 4.73, 30.45], [2.24, 0.2, 30.35]], "relaxed_positions_A": [[2.14, 2.15, 7.34], [4.28, 0.01, 7.29], [0.0, 0.01, 10.29], [2.13, 2.14, 10.25], [2.14, 2.14, 13.27], [0.0, 0.0, 13.27], [0.0, 0.0, 16.29], [2.14, 2.14, 16.29], [2.14, 2.14, 19.32], [0.0, 0.0, 19.32], [0.0, 0.0, 22.34], [2.14, 2.14, 22.34], [2.14, 2.07, 25.4], [0.01, 8.55, 25.49], [0.06, 8.48, 29.06], [2.14, 2.32, 28.49], [2.14, 6.43, 7.34], [4.28, 4.29, 7.29], [0.0, 4.29, 10.29], [2.13, 6.42, 10.25], [2.14, 6.42, 13.27], [0.0, 4.28, 13.27], [0.0, 4.28, 16.29], [2.14, 6.42, 16.29], [2.14, 6.42, 19.32], [0.0, 4.28, 19.32], [0.0, 4.28, 22.34], [2.14, 6.42, 22.34], [2.14, 6.46, 25.37], [4.28, 4.27, 25.23], [4.23, 4.23, 28.08], [2.13, 6.27, 28.39], [4.06, 2.21, 48.36], [2.25, 6.06, 48.77], [1.85, 4.81, 47.6], [0.06, 4.53, 47.7], [2.31, 0.48, 47.76], [3.71, 7.23, 47.53], [2.27, 2.97, 47.2], [1.95, 1.26, 46.14], [0.14, 1.45, 46.2], [2.26, 5.67, 46.02], [3.92, 3.95, 45.07], [2.27, 8.26, 45.13], [1.89, 6.57, 44.32], [0.14, 6.53, 44.28], [2.3, 2.3, 44.36], [3.89, 0.54, 43.46], [2.3, 4.83, 43.46], [1.91, 3.11, 42.59], [0.14, 3.11, 42.59], [2.28, 7.39, 42.59], [3.89, 5.68, 41.72], [2.3, 1.4, 41.72], [1.91, 8.25, 40.86], [0.14, 8.25, 40.85], [2.28, 3.97, 40.86], [3.89, 2.25, 39.99], [2.3, 6.54, 39.99], [1.91, 4.82, 39.12], [0.14, 4.82, 39.12], [2.28, 0.55, 39.12], [3.89, 7.39, 38.25], [2.3, 3.11, 38.25], [1.91, 1.4, 37.38], [0.14, 1.4, 37.38], [2.28, 5.68, 37.38], [3.89, 3.97, 36.51], [2.3, 8.25, 36.51], [1.91, 6.53, 35.64], [0.14, 6.54, 35.64], [2.28, 2.26, 35.64], [3.87, 0.53, 34.76], [2.28, 4.82, 34.73], [1.91, 3.1, 33.91], [0.14, 3.1, 33.85], [2.32, 7.41, 33.98], [3.95, 5.81, 33.12], [2.3, 1.39, 33.04], [1.89, 8.28, 32.13], [0.09, 8.21, 32.12], [2.27, 3.79, 32.06], [3.86, 2.35, 31.33], [2.14, 6.41, 31.62], [1.91, 5.01, 30.59], [0.1, 4.73, 30.5], [2.21, 0.21, 30.42]], "largest_force_eV_per_A": 0.023}, "notes_on_the_results": {"warnings": ["r²SCAN all but closes LaP's gap, so its edges are less sure."]}, "run_times": ["structure search with the learned potential PET-MAD and D3 (87 atoms): 196 s on 16 vCPUs (AMD EPYC).", "r²SCAN+rVV10 potentials and edges of a bulk crystal in our DFT code, 2 runs (2 to 5 atoms): 4 to 5 s each on 16 vCPUs (AMD EPYC).", "HSE06 band edges of a bulk crystal in our DFT code, 2 runs (2 to 5 atoms): 6 to 10 s each on 16 vCPUs (AMD EPYC).", "r²SCAN+rVV10 relaxation of a slab in our DFT code, 5 runs (32 to 87 atoms): 76 to 300 s each on 16 vCPUs (Intel Xeon).", "r²SCAN+rVV10 single point of a slab in our DFT code, 5 runs (32 to 87 atoms): 37 to 158 s each on 16 vCPUs (Intel Xeon)."]}